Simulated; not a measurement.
{"formula": "Sc3Mn2Ga9", "space_group": "Immm", "property": "Bader charges", "method": {"name": "r²SCAN, with Bader's analysis of the density", "program": "our DFT code", "known_error": "In our tests on over 100 crystals, our DFT code's and VASP's mean charges of an element differed by 0.01 e in the median, and by about 0.3 e at most, in perchlorates, where our DFT code's match a calculation with all the electrons."}, "notes": ["Sites are numbered by element in the order of the structure's list, and are given only where an element's atoms differ by 0.05 e or more.", "A Bader charge is not an oxidation state: in a salt it's usually smaller, and in an alloy it also counts how the atoms share the space.", "Our own script averages the atoms' charges, and gives any maximum of the density on a bond between two like atoms of a non-metal or metalloid to those atoms.", "Electrons between the atoms, as in an electride, count as an atom's unless the density has a maximum there.", "The remaining notes are on the crystal's structure and ground state.", "r²SCAN can give a metal moments that are too large, or that the real one lacks, and can choose the wrong order."], "structure": {"cell": {"a": 4.086, "b": 9.27, "c": 12.279}, "sites": [["Sc", "2a", 0, 0, 0], ["Sc", "4i", 0, 0, 0.2965], ["Mn", "4h", 0, 0.1713, 0.5], ["Ga", "2d", 0.5, 0, 0.5], ["Ga", "8l", 0, 0.2876, 0.1382], ["Ga", "8l", 0, 0.3666, 0.3489]], "relaxed_in": "r²SCAN", "starting_structure": "a guess, made by putting other elements into a known structure and scaling its cell"}, "values": {"mean_charges_e": {"Sc": 1.49, "Mn": 0.16, "Ga": -0.53}, "charges_of_unlike_sites_e": {"Ga1": -0.4, "Ga2": -0.47, "Ga3": -0.63}, "mean_basin_volumes_Å3": {"Sc": 12.2, "Mn": 14.1, "Ga": 18.6}}, "ground_state": {"method": "r²SCAN", "program": "our DFT code", "energy_above_hull_meV_per_atom": 13, "magnetic_order": "antiferromagnetic"}, "run_times": {"this_property": ["Our DFT code, r²SCAN single point with Bader charges (28 atoms, 192 k-points, spin-polarised): 67 s on 16 vCPUs (AMD EPYC)."]}}